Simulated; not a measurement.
{"title": "Electromigration barriers: the Cu vacancy in Cu2Al3", "crystal": {"formula": "Cu2Al3", "structure": "D513", "space group": "P-3m1 (164)", "r²SCAN conventional cell's edges in Å, and its angles": [4.102, 4.102, 4.992, 90.0, 90.0, 120.0]}, "method": "Plane-wave PAW DFT in our DFT code, in a periodic cell of 135 sites, at the perfect crystal's lattice at 0 K, with no spin–orbit coupling or zero-point energy. The learned potential PET-MAD proposed the starting structures, and gives none of the values. Structures and vibrations are r²SCAN's, without spin, with 0.25 eV of Gaussian smearing and k-points about 0.26 Å⁻¹ apart. Energies are single points on an interpolated mesh that is three times as fine, extrapolated from 0.15 eV of smearing to none, each with a search for lower electronic and magnetic states at 0.29 Å⁻¹. PBEsol and RPBE take those structures, scaled to their own volumes of the crystal. The smooth cutoff's middle is 450 eV in r²SCAN and 360 eV in the others. Each energy is corrected to zero pressure, by r²SCAN's stress and bulk modulus. The vibrations of form 2, the saddle of hop 7, the saddle of hop 8, the saddle of hop 10, the saddle of hop 12 and the saddle of hop 13 were run separately, in 88 minutes on an H100, and aren't among its listed runs.", "lab_check": "This method missed its lab check. The main method differed from the measured values of 12 energies of vacancies' formation and migration by 12% on average; 5 elements' activation energies of self-diffusion by 3% on average; 5 elements' diffusion coefficients at high temperatures by a factor of 6.9 on average (all too low); 7 tracers' activation energies in compounds by 27% on average (5 too high); and 4 tracers' diffusion coefficients in compounds by a factor of 110 on average (all too low). Those are in Al, Co, Cu, Mo, MoSi2, Ni2Si, Ni3Al, NiAl, TiAl and W, and we found no firm value for Ru, Rh or Ir. Only the compounds' tracers were outside our limits. Compounds were taken as exactly stoichiometric, though a slight excess of one element can move their energies by more than these misses.", "our_tests": "In r²SCAN, in five or six crystals of high symmetry, cells of over twice the size moved 24 single defects' formation energies by 2% on average (0.13 eV at most), and 10 vacancies' barriers by 2% (0.08 eV). One of those cells' 9 searches for an interstitial missed its lowest form, by 0.2 eV. Denser k-points moved such energies by under 1% on average, and prefactors by up to threefold. A second search, on another potential, repeated 20 of 20 defects' barriers, and VASP's single points differed on 13 by under 1% on average (0.04 eV at most). A search can still miss a lower form or route. ", "about": "As this defect travels it carries 1 Cu atom the other way. A migration barrier is the highest saddle of the lowest route found on which the defect advances without end, over the lowest form that has the same atoms, which needn't lie on that route. How much it carries depends on its number too, so the activation energy adds its formation energy, with atoms taken from or given to the bulk. That is an effective energy at 300 °C, with the chemical potentials that the bulk's single defects set at the exact composition. Rates are from classical harmonic transition-state theory, with the forms in equilibrium with each other, and are poor for barriers under about 0.15 eV. All methods use r²SCAN's vibrations of all the free atoms, in which any mode under 1.0 THz counts as that, but for a saddle's unstable one. Diffusion is that of a walk on the listed hops. A hop with no prefactor of its own takes that of r²SCAN's limiting one, and a form with no vibrations of its own takes the entropy of r²SCAN's lowest. The walk's count of parallel paths can be threefold off. The temperatures stand for a working chip, an accelerated test and the hottest step in making its wiring, at zero pressure. The current's force isn't calculated here. Lengths are in Å, volumes in Å³, charges in e and moments in μB. Directions have three indices. Bader charges are rough, and are left out where the program found their basins unstable.", "search": {"about": "The potential tried hops of near atoms of either element into an empty site, and of two in a chain where one alone fell back. The defect had to stay within about 5 Å across, with at most three further misplaced atoms or empty sites. It sought no saddle over 7 eV. r²SCAN screened the likely hops by single points, and refined the lowest routes by climbing-image elastic bands.", "on the potential": {"forms": 91, "elastic bands": 564}, "in r²SCAN": {"single points": 63, "relaxations": 14, "elastic bands": 18}}, "effective formation energy of its lowest form, eV": {"r²SCAN": 0.28, "PBEsol": 0.22, "RPBE": 0.17, "spread": "0.11 eV, or 47% of their mean size"}, "supercell": [[6.1526, -10.6565, 0.0], [-6.1526, -10.6565, 0.0], [0.0, 0.0, -14.975]], "perfect crystal, in r²SCAN": {"Al": {"mean Bader charge": 1.52, "mean Bader volume": 8.97}, "Cu": {"mean Bader charge": -2.29, "mean Bader volume": 22.9}}, "forms, with energies over each method's lowest": [{"form": 1, "energy, eV": {"r²SCAN": 0.0, "PBEsol": 0.0, "RPBE": 0.0}, "in r²SCAN": {"parts": [{"part": "Cu vacancy", "neighbours": {"Al": "1 at 2.34, 3 at 2.36, 1 at 2.43, 3 at 2.51", "Cu": "3 at 2.86"}, "neighbours in the perfect cell": {"Al": "1 at 2.45, 3 at 2.50, 4 at 2.55", "Cu": "3 at 2.85"}, "neighbours' mean Bader charges": {"Al": 1.26, "Cu": -2.61}}], "structure": {"elements, in order": "Al81Cu53", "positions": [[-0.0001, -14.2093, -9.9823], [-0.0003, -11.841, -8.1279], [2.0165, -13.0048, -6.7237], [-0.0001, -14.0857, -5.0581], [0.0, -11.8403, -3.3541], [2.046, -13.0219, -1.7499], [0.0002, -14.1978, -0.0075], [0.0001, -11.8407, -13.226], [2.0468, -13.0223, -11.7214], [-2.051, -10.6564, -9.9825], [-2.044, -8.2891, -8.232], [-0.0001, -9.5119, -6.724], [-1.9448, -10.7176, -5.058], [-2.0461, -8.2894, -3.2426], [0.0003, -9.4778, -1.7502], [-2.0414, -10.6621, -0.0077], [-2.0489, -8.2895, -13.227], [0.0001, -9.4775, -11.7214], [-4.1035, -7.1055, -9.98], [2.0543, -15.387, -8.2321], [-2.0561, -5.9235, -6.7294], [-4.103, -7.105, -4.982], [2.0524, -15.3878, -3.2426], [-2.0539, -5.9221, -1.7464], [-4.104, -7.1058, -0.002], [2.051, -15.3907, -13.227], [-2.0523, -5.9213, -11.7291], [2.0513, -10.6566, -9.9821], [2.0442, -8.2886, -8.232], [4.1007, -9.4731, -6.739], [1.945, -10.7175, -5.0573], [2.0461, -8.2889, -3.2427], [4.0994, -9.4738, -1.761], [2.0416, -10.662, -0.0073], [2.0491, -8.2896, -13.227], [4.1005, -9.4736, -11.7327], [0.0002, -7.1103, -9.9777], [0.0, -4.7362, -8.2314], [2.0564, -5.9232, -6.7294], [0.0001, -7.0994, -4.9901], [0.0, -4.7363, -3.2422], [2.0541, -5.9219, -1.7465], [0.0001, -7.1095, -0.0017], [0.0001, -4.7364, -13.2223], [2.0525, -5.9214, -11.7291], [-2.0557, -3.5495, -9.9779], [4.0979, -11.8463, -8.2319], [-0.0002, -2.3617, -6.7292], [-2.047, -3.5546, -4.9898], [4.0984, -11.8443, -3.2423], [0.0, -2.3648, -1.7461], [-2.0551, -3.5498, -0.0017], [4.1002, -11.842, -13.2268], [0.0003, -2.3665, -11.7289], [4.1036, -7.1055, -9.9801], [-2.0539, -15.3867, -8.2321], [0.0, -16.5758, -6.7392], [4.103, -7.1048, -4.9827], [-2.0523, -15.3876, -3.2425], [0.0001, -16.574, -1.7611], [4.1041, -7.1057, -0.0021], [-2.051, -15.3908, -13.2269], [0.0, -16.5754, -11.7328], [2.0557, -3.5493, -9.9775], [-4.0984, -11.8463, -8.2318], [-2.0179, -13.0049, -6.7238], [2.0466, -3.5542, -4.9895], [-4.0987, -11.8443, -3.2423], [-2.046, -13.0218, -1.75], [2.0552, -3.5498, -0.0017], [-4.0997, -11.8419, -13.2267], [-2.0465, -13.0224, -11.7215], [0.0001, 0.0021, -9.9799], [0.0001, -18.945, -8.2397], [-4.1007, -9.473, -6.739], [-0.0002, 0.0015, -4.9819], [-0.0002, -18.9446, -3.2668], [-4.0995, -9.474, -1.7609], [0.0, 0.0025, -0.0019], [0.0001, -18.9451, -13.2399], [-4.1003, -9.4733, -11.7327], [2.0412, -13.0195, -9.1775], [0.0001, -11.8404, -0.8406], [2.0631, -13.0316, -4.1994], [0.0001, -11.8408, -10.7412], [2.0505, -13.0245, -14.1718], [-2.049, -8.3092, -5.7773], [0.0003, -9.4839, -9.1774], [-2.0536, -8.2891, -0.7922], [-0.0003, -9.4578, -4.1999], [-2.0527, -8.2869, -10.7774], [0.0, -9.4732, -14.1719], [2.0336, -15.3811, -5.7775], [-2.0506, -5.9206, -9.1849], [2.049, -15.395, -0.7921], [-2.0499, -5.9198, -4.1905], [2.0513, -15.3954, -10.7773], [-2.0498, -5.9198, -14.1803], [2.049, -8.3092, -5.7776], [4.0989, -9.4741, -9.1857], [2.0538, -8.2889, -0.7922], [4.0653, -9.4931, -4.2173], [2.053, -8.2871, -10.7774], [4.096, -9.476, -14.1882], [0.0, -4.736, -5.7883], [2.0509, -5.9202, -9.1847], [0.0001, -4.7365, -0.7876], [2.0503, -5.9193, -4.1905], [0.0002, -4.7365, -10.772], [2.0499, -5.9199, -14.1804], [4.0826, -11.8317, -5.7773], [-0.0003, -2.3681, -9.1846], [4.1027, -11.8379, -0.7919], [-0.0005, -2.3693, -4.19], [4.1043, -11.8399, -10.7771], [0.0002, -2.3694, -14.1801], [-2.0336, -15.3803, -5.7773], [0.0, -16.5735, -9.1859], [-2.0488, -15.3949, -0.792], [0.0001, -16.5345, -4.2176], [-2.0513, -15.3954, -10.7773], [0.0, -16.5701, -14.1882], [-4.083, -11.8315, -5.7773], [-2.0415, -13.019, -9.1777], [-4.1027, -11.838, -0.7917], [-2.0635, -13.0316, -4.1996], [-4.1039, -11.8398, -10.777], [-2.0503, -13.0245, -14.1719], [0.0001, -18.9451, -5.7939], [-4.0986, -9.4743, -9.1857], [0.0001, -18.9449, -0.814], [-4.0656, -9.4932, -4.2174], [0.0, -18.9451, -10.79], [-4.0957, -9.4761, -14.188]]}}}, {"form": 2, "energy, eV": {"r²SCAN": 0.24, "PBEsol": 0.19, "RPBE": 0.16}, "in r²SCAN": {"parts": ["Cu vacancy", "Cu vacancy", {"part": "Cu interstitial", "neighbours": {"Al": "2 at 2.51, 4 at 2.53, 2 at 2.56", "Cu": "4 at 2.88"}}], "the parts' distances from each other": [4.14, 2.92, 2.92], "its vibrations' entropy over form 1's, with thermal expansion, in k": 1.3, "its share of these defects at 300 °C": 0.09}}, {"form": 3, "energy, eV": {"r²SCAN": 0.61, "PBEsol": 0.52, "RPBE": 0.47}, "in r²SCAN": {"parts": ["Cu vacancy", "Cu vacancy", {"part": "Cu interstitial", "neighbours": {"Al": "3 at 2.52, 2 at 2.55, 1 at 2.57, 2 at 2.60", "Cu": "3 at 2.83, 2 at 2.97"}}], "the parts' distances from each other": [4.99, 2.93, 3.97]}}, {"form": 4, "energy, eV": {"r²SCAN": 0.73, "PBEsol": 0.6, "RPBE": 0.54}, "in r²SCAN": {"parts": ["Cu vacancy", "Cu vacancy", {"part": "Cu interstitial", "neighbours": {"Al": "3 at 2.55, 3 at 2.58, 1 at 2.60, 1 at 2.62", "Cu": "3 at 2.84, 2 at 2.91, 1 at 3.02"}}], "the parts' distances from each other": [4.1, 3.97, 3.97]}}, {"form": 5, "energy, eV": {"r²SCAN": 0.77, "PBEsol": 0.63, "RPBE": 0.56}, "in r²SCAN": {"parts": ["Cu vacancy", "Cu vacancy", {"part": "Cu interstitial", "neighbours": {"Al": "3 at 2.53, 1 at 2.55, 3 at 2.57, 1 at 2.60", "Cu": "2 at 2.85, 1 at 2.87, 1 at 2.92, 1 at 2.94"}}], "the parts' distances from each other": [2.85, 2.89, 4.01]}}, {"form": 6, "energy, eV": {"r²SCAN": 1.26, "PBEsol": 1.15, "RPBE": 0.94}, "in r²SCAN": {"parts": ["Cu vacancy", "Al on Cu's site", {"part": "Cu on Al's site", "site's multiplicity and symmetry": "2, 3m."}], "the parts' distances from each other, from an antisite's lattice site": [4.14, 2.55, 2.45]}}, {"form": 7, "energy, eV": {"r²SCAN": 1.38, "PBEsol": 1.33, "RPBE": 1.1}, "in r²SCAN": {"parts": ["Cu vacancy", "Al on Cu's site", {"part": "Cu on Al's site", "site's multiplicity and symmetry": "1, -3m."}], "the parts' distances from each other, from an antisite's lattice site": [4.1, 2.5, 2.5]}}, {"form": 8, "energy, eV": {"r²SCAN": 1.39, "PBEsol": 1.32, "RPBE": 1.12}, "in r²SCAN": {"parts": ["Cu vacancy", "Al on Cu's site", {"part": "Cu on Al's site", "site's multiplicity and symmetry": "2, 3m."}], "the parts' distances from each other, from an antisite's lattice site": [4.14, 2.45, 2.55]}}, {"form": 9, "energy, eV": {"r²SCAN": 1.48, "PBEsol": 1.43, "RPBE": 1.17}, "in r²SCAN": {"parts": ["Cu vacancy", "Al on Cu's site", {"part": "Cu on Al's site", "site's multiplicity and symmetry": "1, -3m."}], "the parts' distances from each other, from an antisite's lattice site": [2.85, 2.5, 2.5]}}, {"form": 10, "energy, eV": {"r²SCAN": 1.57, "PBEsol": 1.36, "RPBE": 1.17}, "in r²SCAN": {"parts": ["Cu vacancy", "Cu vacancy", {"part": "Cu on Al's site", "site's multiplicity and symmetry": "2, 3m."}, {"part": "Al interstitial", "neighbours": {"Cu": "1 at 2.44, 1 at 2.65, 2 at 2.71, 2 at 3.05", "Al": "2 at 2.62, 2 at 2.64, 1 at 2.69, 1 at 2.70, 1 at 2.74"}}], "the parts' distances from each other, from an antisite's lattice site": [4.99, 2.45, 3.02, 2.55, 3.82, 2.36]}}, {"form": 11, "energy, eV": {"r²SCAN": 1.67, "PBEsol": 1.47, "RPBE": 1.28}, "in r²SCAN": {"parts": ["Cu vacancy", "Cu vacancy", {"part": "Cu on Al's site", "site's multiplicity and symmetry": "2, 3m."}, {"part": "Al interstitial", "neighbours": {"Cu": "1 at 2.50, 1 at 2.77, 2 at 2.80, 3 at 2.95", "Al": "2 at 2.60, 3 at 2.68, 1 at 2.71, 1 at 2.74"}}], "the parts' distances from each other, from an antisite's lattice site": [4.99, 4.68, 5.67, 2.55, 4.86, 2.31]}}, {"form": 12, "energy, eV": {"r²SCAN": 1.71, "PBEsol": 1.63, "RPBE": 1.33}, "in r²SCAN": {"parts": [{"part": "Al vacancy", "site's multiplicity and symmetry": "1, -3m."}, "Cu vacancy", "Al on Cu's site", {"part": "Cu interstitial", "neighbours": {"Al": "1 at 2.49, 1 at 2.52, 2 at 2.54, 1 at 2.59, 1 at 2.61, 1 at 2.63, 1 at 2.64", "Cu": "1 at 2.77, 1 at 2.82, 1 at 2.95, 1 at 2.97, 1 at 3.08"}}], "the parts' distances from each other, from an antisite's lattice site": [2.5, 2.5, 2.39, 2.85, 3.95, 2.88], "other atoms far off any site, with that distance": [["Al", 0.65]]}}, {"form": 13, "energy, eV": {"r²SCAN": 1.82, "PBEsol": 1.9, "RPBE": 1.46}, "in r²SCAN": {"parts": [{"part": "Al vacancy", "site's multiplicity and symmetry": "1, -3m."}, "Al on Cu's site", "Al on Cu's site", {"part": "Cu on Al's site", "site's multiplicity and symmetry": "1, -3m."}], "the parts' distances from each other, from an antisite's lattice site": [2.5, 2.5, 4.1, 2.85, 2.5, 2.5]}}], "hops, with energies likewise": [{"hop": 1, "from form": 7, "to form": 1, "moves": ["Cu goes 2.3 Å along about ⟨-221⟩, from Al's site to Cu's site", "Al goes 2.17 Å, from Cu's site to Al's site"], "saddle, eV": {"r²SCAN": 1.52, "PBEsol": 1.45, "RPBE": 1.17}}, {"hop": 2, "from form": 6, "to form": 8, "moves": ["Al goes 2.04 Å along about ⟨-221⟩, from Cu's site to Al's site", "Al goes 1.98 Å along about ⟨001⟩, from Al's site to Cu's site"], "saddle, eV": {"r²SCAN": 1.74, "PBEsol": 1.59, "RPBE": 1.29}}, {"hop": 3, "from form": 5, "to form": 12, "moves": ["Al goes 1.72 Å, from Al's site to Cu's site"], "saddle, eV": {"r²SCAN": 1.7, "PBEsol": 1.6, "RPBE": 1.32}}, {"hop": 4, "from form": 9, "to form": 1, "moves": ["Cu goes 2.4 Å, from Al's site to Cu's site", "Al goes 2.25 Å, from Cu's site to Al's site"], "saddle, eV": {"r²SCAN": 1.76, "PBEsol": 1.71, "RPBE": 1.35}}, {"hop": 5, "from form": 1, "to form": 2, "moves": ["Cu goes 2.91 Å along about ⟨121⟩, from Cu's site to off the sites"], "saddle, eV": {"r²SCAN": 1.81, "PBEsol": 1.56, "RPBE": 1.32}, "r²SCAN Vineyard prefactor from form 1, THz": 95.0}, {"hop": 6, "from form": 7, "to form": 4, "moves": ["Cu goes 2.48 Å along about ⟨001⟩, from Al's site to off the sites", "Al goes 2.2 Å, from Cu's site to Al's site"], "saddle, eV": {"r²SCAN": 1.84, "PBEsol": 1.69, "RPBE": 1.43}, "r²SCAN Vineyard prefactor from form 1, THz": 51.0}, {"hop": 7, "from form": 8, "to form": 1, "moves": ["Cu goes 2.46 Å along about ⟨001⟩, from Al's site to Cu's site", "Al goes 2.44 Å along about ⟨-221⟩, from Cu's site to Al's site"], "saddle, eV": {"r²SCAN": 1.87, "PBEsol": 1.78, "RPBE": 1.41}, "r²SCAN Vineyard prefactor from form 1, THz": 34.0}, {"hop": 8, "from form": 1, "to form": 6, "moves": ["Cu goes 2.52 Å along about ⟨-221⟩, from Cu's site to Al's site", "Al goes 2.26 Å along about ⟨001⟩, from Al's site to Cu's site"], "saddle, eV": {"r²SCAN": 1.89, "PBEsol": 1.76, "RPBE": 1.42}, "r²SCAN Vineyard prefactor from form 1, THz": 34.0}, {"hop": 9, "from form": 9, "to form": 5, "moves": ["Cu goes 2.38 Å along about ⟨001⟩, from Al's site to off the sites", "Al goes 2.19 Å, from Cu's site to Al's site"], "saddle, eV": {"r²SCAN": 1.89, "PBEsol": 1.7, "RPBE": 1.41}}, {"hop": 10, "from form": 1, "to form": 11, "moves": ["Cu goes 2.35 Å, from Cu's site to Al's site", "Al goes 2.32 Å, from Al's site to off the sites"], "saddle, eV": {"r²SCAN": 1.99, "PBEsol": 1.74, "RPBE": 1.47}, "r²SCAN Vineyard prefactor from form 1, THz": 190.0}, {"hop": 11, "from form": 3, "to form": 10, "moves": ["Cu goes 2.45 Å along about ⟨-221⟩, from off the sites to Al's site", "Al goes 2.34 Å, from Al's site to off the sites"], "saddle, eV": {"r²SCAN": 1.99, "PBEsol": 1.77, "RPBE": 1.47}}, {"hop": 12, "from form": 1, "to form": 10, "moves": ["Cu goes 2.36 Å along about ⟨001⟩, from Cu's site to Al's site", "Al goes 2.34 Å, from Al's site to off the sites"], "saddle, eV": {"r²SCAN": 2.01, "PBEsol": 1.81, "RPBE": 1.56}, "r²SCAN Vineyard prefactor from form 1, THz": 25.0}, {"hop": 13, "from form": 9, "to form": 13, "moves": ["Al goes 2.15 Å, from Al's site to Cu's site"], "saddle, eV": {"r²SCAN": 2.09, "PBEsol": 2.03, "RPBE": 1.62}, "r²SCAN Vineyard prefactor from form 1, THz": 21.0}, {"hop": 14, "from form": 12, "to form": 9, "moves": ["Cu goes 2.48 Å along about ⟨001⟩, from off the sites to Al's site"], "saddle, eV": {"r²SCAN": 2.11, "PBEsol": 2.02, "RPBE": 1.66}, "r²SCAN Vineyard prefactor from form 1, THz": 16.0}, {"hop": 15, "from form": 3, "to form": 11, "moves": ["Cu goes 2.43 Å, from off the sites to Al's site", "Al goes 2.37 Å, from Al's site to off the sites"], "saddle, eV": {"r²SCAN": 2.08, "PBEsol": 1.81, "RPBE": 1.55}, "r²SCAN Vineyard prefactor from form 1, THz": 180.0}], "directions": {"in the basal plane": {"the hops in one period of r²SCAN's route, each in some orientation and sense": [5, 5, 5, 5], "limiting hop": {"r²SCAN": 5, "PBEsol": 5, "RPBE": 5}, "migration barrier, eV": {"r²SCAN": 1.81, "PBEsol": 1.56, "RPBE": 1.32, "spread": "0.49 eV, or 31% of their mean size"}, "activation energy, with its formation, eV": {"r²SCAN": 2.08, "PBEsol": 1.77, "RPBE": 1.49, "spread": "0.59 eV, or 33% of their mean size"}, "r²SCAN migration volume": 5.4, "rates": {"r²SCAN unstable mode, i THz": 3.0, "r²SCAN Vineyard prefactor from form 1, in the fixed cell, THz": 95.0, "modes too soft to be harmonic, which count as 1.0 THz, with a slightly unstable one negative": [0.9], "prefactor with thermal expansion, as used, THz": 730.0, "log10 of the passages over one such saddle each way, per second, over the number of defects in the lowest form": {"100 °C": {"r²SCAN": -9.5, "PBEsol": -6.2, "RPBE": -2.9, "spread": 6.6}, "300 °C": {"r²SCAN": -1.0, "PBEsol": 1.2, "RPBE": 3.3, "spread": 4.3}, "400 °C": {"r²SCAN": 1.3, "PBEsol": 3.2, "RPBE": 5.0, "spread": 3.7}}}, "log10 of the defect's own diffusion coefficient at 300 °C, in cm²/s": {"r²SCAN": -16.2, "PBEsol": -14.3, "RPBE": -12.2}, "limiting saddle, in r²SCAN": {"moving atoms": [{"element": "Cu", "off the straight line": 0.56, "neighbours": {"Al": "1 at 2.27, 2 at 2.31, 1 at 2.47", "Cu": "1 at 2.60, 1 at 2.71"}}], "structure": {"elements, in order": "Al81Cu53", "positions": [[0.1762, -13.9976, -9.695], [-0.6489, -11.7392, -7.7816], [1.9679, -13.1072, -6.7175], [-0.0434, -14.0999, -5.0627], [-0.0243, -11.8549, -3.3582], [2.0459, -13.0192, -1.7404], [0.0252, -14.1847, 0.0024], [0.0531, -11.8098, -13.2009], [2.0612, -13.0381, -11.6054], [-2.0543, -10.663, -10.003], [-2.0139, -8.3473, -8.2404], [0.0661, -9.4298, -6.7296], [-1.8683, -10.8362, -5.2738], [-2.0351, -8.2967, -3.2438], [0.01, -9.4909, -1.7573], [-2.0198, -10.6591, 0.0038], [-2.0408, -8.2783, -13.2307], [0.003, -9.4136, -11.7252], [-4.0957, -7.0975, -9.9843], [2.1183, -15.4102, -8.2239], [-2.0436, -5.9787, -6.7272], [-4.0871, -7.1271, -4.9767], [2.0534, -15.3884, -3.2371], [-2.0454, -5.9225, -1.7488], [-4.091, -7.1051, -0.0115], [2.0625, -15.3748, -13.2145], [-2.0593, -5.9154, -11.7288], [2.1734, -10.5669, -10.3835], [2.0922, -8.3427, -8.2714], [4.1443, -9.482, -6.7601], [1.9522, -10.7275, -5.0335], [2.0511, -8.3044, -3.2434], [4.1128, -9.4789, -1.7689], [2.0568, -10.6673, 0.0033], [2.0815, -8.2599, -13.242], [4.1971, -9.4339, -11.7754], [0.0182, -7.1525, -9.9601], [-0.0018, -4.745, -8.2313], [2.0263, -5.9659, -6.7333], [0.0084, -7.1145, -4.9717], [-0.0031, -4.7441, -3.235], [2.0669, -5.9249, -1.7411], [0.022, -7.0988, -0.0049], [0.005, -4.7377, -13.2143], [2.0826, -5.8685, -11.7274], [-2.1499, -3.5188, -9.9498], [3.9825, -11.832, -8.2763], [-0.0902, -2.373, -6.7403], [-2.0594, -3.5537, -4.9948], [4.0937, -11.8594, -3.241], [0.0109, -2.36, -1.7511], [-2.0491, -3.5426, 0.0029], [4.1272, -11.8439, -13.2408], [0.033, -2.368, -11.7484], [4.1586, -7.0522, -10.0084], [-2.0641, -15.4553, -8.2315], [0.0066, -16.5762, -6.7374], [4.1178, -7.1372, -4.9738], [-2.0394, -15.4019, -3.2231], [0.0158, -16.5811, -1.7602], [4.1218, -7.1038, -0.0072], [-2.0179, -15.3589, -13.1971], [0.0214, -16.5532, -11.73], [2.0153, -3.5712, -9.9874], [-4.1991, -11.8427, -8.242], [-2.3576, -13.2274, -6.693], [2.0098, -3.5842, -4.901], [-4.0915, -11.8534, -3.2324], [-2.0409, -13.026, -1.7297], [2.084, -3.5391, -0.0047], [-4.07, -11.853, -13.2239], [-1.9686, -12.9806, -11.6991], [0.0201, -0.0007, -9.9955], [0.0314, -18.8981, -8.2575], [-4.1027, -9.4869, -6.7513], [-0.0152, 0.0043, -4.9718], [0.0143, -18.956, -3.2735], [-4.0773, -9.4826, -1.7786], [0.0141, -0.0024, -0.0026], [0.0455, -18.9202, -13.2578], [-4.0809, -9.4814, -11.7412], [1.5241, -11.6195, -8.4328], [0.0069, -11.8379, -0.8351], [2.0424, -13.0406, -4.2005], [0.0513, -11.7724, -10.7035], [2.0709, -13.0199, -14.1258], [-2.0397, -8.3482, -5.7643], [0.0672, -9.5903, -9.1681], [-2.0356, -8.2877, -0.7915], [-0.0142, -9.4852, -4.2163], [-2.0523, -8.2762, -10.7821], [0.021, -9.452, -14.1774], [2.0311, -15.4148, -5.7632], [-2.0216, -5.946, -9.1903], [2.0596, -15.3966, -0.7887], [-2.0445, -5.9191, -4.1947], [2.0288, -15.3889, -10.7519], [-2.04, -5.9162, -14.1861], [2.0816, -8.3301, -5.7839], [4.16, -9.4268, -9.2264], [2.0671, -8.2952, -0.7976], [4.0675, -9.5074, -4.2216], [2.1154, -8.193, -10.8169], [4.121, -9.4678, -14.2083], [-0.0197, -4.7535, -5.7878], [2.0486, -5.9488, -9.1891], [0.0132, -4.7297, -0.7801], [2.0648, -5.9429, -4.1824], [-0.0355, -4.7352, -10.7578], [2.0774, -5.8923, -14.1822], [4.0595, -11.8337, -5.7711], [-0.0874, -2.3828, -9.1963], [4.1157, -11.8379, -0.8002], [-0.0103, -2.3664, -4.1942], [4.1894, -11.847, -10.8249], [0.0294, -2.3787, -14.1994], [-2.0665, -15.4594, -5.7527], [0.0373, -16.4691, -9.1944], [-2.0253, -15.3969, -0.7708], [0.0121, -16.5521, -4.2161], [-1.9689, -15.3131, -10.7348], [0.015, -16.5595, -14.1946], [-4.1744, -11.8461, -5.7567], [-2.1496, -13.0784, -9.1828], [-4.0913, -11.8317, -0.7851], [-2.0852, -13.0549, -4.1647], [-4.0818, -11.8515, -10.7828], [-2.0135, -13.0074, -14.1533], [0.0205, -18.95, -5.8038], [-4.096, -9.4671, -9.1948], [0.0178, -18.9529, -0.8262], [-4.0282, -9.5261, -4.2466], [0.0375, -18.9435, -10.8022], [-4.075, -9.4806, -14.2013]]}}}, "along c": {"the hops in one period of r²SCAN's route, each in some orientation and sense": [15, 10, 12, 11], "limiting hop": {"r²SCAN": 15, "PBEsol": 12, "RPBE": 12}, "migration barrier, eV": {"r²SCAN": 2.08, "PBEsol": 1.81, "RPBE": 1.56, "spread": "0.52 eV, or 28% of their mean size"}, "activation energy, with its formation, eV": {"r²SCAN": 2.36, "PBEsol": 2.03, "RPBE": 1.73, "spread": "0.62 eV, or 30% of their mean size"}, "r²SCAN migration volume": 4.0, "rates": {"r²SCAN unstable mode, i THz": 2.0, "r²SCAN Vineyard prefactor from form 1, in the fixed cell, THz": 180.0, "prefactor with thermal expansion, as used, THz": 820.0, "prefactor in a method with another limiting hop or lowest form, from r²SCAN's vibrations of those, with thermal expansion, as used, THz": {"PBEsol": 260.0, "RPBE": 260.0}, "log10 of the passages over one such saddle each way, per second, over the number of defects in the lowest form": {"100 °C": {"r²SCAN": -13.2, "PBEsol": -10.1, "RPBE": -6.7, "spread": 6.5}, "300 °C": {"r²SCAN": -3.4, "PBEsol": -1.5, "RPBE": 0.7, "spread": 4.1}, "400 °C": {"r²SCAN": -0.6, "PBEsol": 0.8, "RPBE": 2.7, "spread": 3.3}}}, "log10 of the defect's own diffusion coefficient at 300 °C, in cm²/s": {"r²SCAN": -17.5, "PBEsol": -15.9, "RPBE": -13.5}, "limiting saddle, in r²SCAN": {"moving atoms": [{"element": "Cu", "off the straight line": 0.16, "neighbours": {"Al": "2 at 2.41, 1 at 2.54, 1 at 2.62, 1 at 2.71", "Cu": "1 at 2.51, 1 at 2.53, 1 at 3.01"}}, {"element": "Al", "off the straight line": 0.07, "neighbours": {"Cu": "1 at 2.48, 2 at 2.52, 1 at 2.54", "Al": "1 at 2.55, 2 at 2.58, 1 at 2.89, 1 at 2.91, 1 at 2.96"}}], "structure": {"elements, in order": "Al81Cu53", "positions": [[0.0117, -14.1042, -10.0692], [0.0902, -11.8921, -8.3948], [2.0316, -12.971, -6.7437], [-0.0552, -14.0316, -5.178], [-0.015, -11.8568, -3.3628], [2.0313, -13.0174, -1.7551], [-0.0054, -14.1914, -0.012], [0.0019, -11.8477, -13.1544], [2.0203, -12.9985, -11.7363], [-1.9567, -10.7371, -10.0032], [-1.9948, -8.2422, -8.2157], [-0.1144, -9.7252, -6.7172], [-1.9983, -10.6418, -4.875], [-2.0385, -8.2715, -3.2284], [0.0087, -9.4805, -1.7461], [-2.0433, -10.6626, -0.0157], [-2.0336, -8.2917, -13.2185], [0.0052, -9.5326, -11.7239], [-4.0526, -7.0762, -9.9952], [2.0946, -15.3775, -8.2354], [-2.0413, -5.8823, -6.7226], [-4.1179, -7.0696, -4.9725], [2.0301, -15.3776, -3.2471], [-2.0768, -5.9188, -1.7319], [-4.098, -7.1014, 0.0103], [2.0696, -15.3815, -13.2278], [-2.041, -5.9244, -11.7166], [1.947, -10.7177, -10.0742], [1.9995, -8.352, -8.2167], [4.0911, -9.4746, -6.7541], [1.9433, -10.7385, -5.0337], [2.0426, -8.2877, -3.2361], [4.0969, -9.4735, -1.7633], [2.0396, -10.6589, -0.0065], [2.0431, -8.2887, -13.2244], [4.1091, -9.4658, -11.7404], [0.0123, -7.1137, -9.9889], [0.0674, -4.7175, -8.2127], [2.0497, -5.992, -6.7233], [0.0034, -7.1062, -5.0], [-0.0419, -4.7586, -3.2212], [2.0603, -5.9184, -1.7447], [0.0056, -7.1122, -0.0017], [0.0124, -4.7331, -13.2131], [2.0697, -5.9297, -11.7241], [-2.0129, -3.5411, -9.9872], [4.1354, -11.8527, -8.2314], [0.0255, -2.3575, -6.7176], [-2.0584, -3.5523, -4.9965], [4.0715, -11.8448, -3.2382], [-0.0116, -2.3593, -1.7401], [-2.0546, -3.5491, 0.0017], [4.101, -11.84, -13.227], [0.0013, -2.3611, -11.7221], [4.1225, -7.1242, -10.0041], [-1.9368, -15.5731, -8.2873], [0.0418, -16.5687, -6.741], [4.0866, -7.1179, -4.9888], [-2.0317, -15.3734, -3.2554], [-0.0047, -16.5689, -1.764], [4.1046, -7.0932, 0.0062], [-2.0509, -15.378, -13.2374], [0.0176, -16.5649, -11.7468], [2.0751, -3.5724, -9.9386], [-4.1516, -11.642, -8.2819], [-3.3774, -13.812, -7.1401], [2.0021, -3.5645, -4.7098], [-4.1219, -11.8046, -3.2446], [-2.0564, -13.0099, -1.775], [2.0596, -3.5422, -0.0068], [-4.0898, -11.8531, -13.2306], [-2.0015, -12.9984, -11.7018], [0.0055, 0.0221, -10.0129], [0.0007, -18.9456, -8.2537], [-4.0621, -9.4082, -6.7295], [0.0064, 0.0152, -5.0073], [-0.0157, -18.9307, -3.2654], [-4.1085, -9.4504, -1.7474], [-0.0008, 0.0068, 0.003], [0.0086, -18.9405, -13.2366], [-4.0849, -9.4773, -11.7404], [2.1058, -13.0436, -9.217], [-0.0063, -11.8381, -0.8225], [2.0375, -13.0505, -4.2056], [-1.8653, -11.7713, -7.0042], [2.0494, -13.0217, -14.1845], [-2.054, -8.2441, -5.7543], [-0.0044, -9.4714, -9.2083], [-2.0507, -8.2867, -0.783], [0.0158, -9.442, -4.1865], [-2.0312, -8.3272, -10.7608], [0.0005, -9.4796, -14.1752], [2.02, -15.3435, -5.7782], [-1.995, -5.8903, -9.1753], [2.0418, -15.3894, -0.7875], [-2.0533, -5.9206, -4.1868], [2.0584, -15.3652, -10.7769], [-2.0368, -5.92, -14.1657], [2.0118, -8.3766, -5.7752], [4.0637, -9.5044, -9.209], [2.064, -8.2846, -0.7851], [4.0557, -9.4982, -4.2262], [2.0562, -8.3116, -10.7653], [4.0989, -9.469, -14.1906], [0.0112, -4.7343, -5.7591], [2.0659, -5.9887, -9.1903], [-0.0013, -4.7358, -0.7787], [2.0415, -5.9407, -4.1774], [0.0232, -4.7385, -10.7562], [2.0505, -5.9163, -14.1781], [4.0945, -11.8271, -5.773], [0.0287, -2.341, -9.1838], [4.0961, -11.8351, -0.7876], [-0.0495, -2.3492, -4.175], [4.0843, -11.8238, -10.7726], [0.0011, -2.3685, -14.1765], [-2.0595, -15.417, -5.7772], [0.0738, -16.5673, -9.2278], [-2.0524, -15.3848, -0.8053], [-0.0123, -16.525, -4.2213], [-2.0246, -15.3891, -10.7976], [0.0086, -16.5608, -14.1925], [-4.0793, -11.8075, -5.773], [-2.0443, -13.0734, -9.1444], [-4.1108, -11.8295, -0.8001], [-2.0866, -13.0186, -4.272], [-4.0806, -11.8476, -10.7841], [-2.0423, -13.017, -14.1731], [-0.0072, -18.9288, -5.8045], [-4.0519, -9.4022, -9.2203], [-0.0075, -18.9354, -0.8068], [-4.0997, -9.4415, -4.1961], [0.0328, -18.9282, -10.791], [-4.0893, -9.4759, -14.1836]]}}}}, "for reference, copper's vacancy, calculated alike": {"migration barrier, eV": {"r²SCAN": 0.81, "PBEsol": 0.82, "RPBE": 0.69}, "activation energy, with its formation, eV": {"r²SCAN": 1.96, "PBEsol": 2.07, "RPBE": 1.68}}, "doubts": ["Some of these results are doubtful; see the notes after them."], "notes_on_the_results": {"doubts": ["The potential's search left paths untried or unsettled that might be lower."]}, "run_times": ["r²SCAN relaxation of the crystal, and its stresses in each functional, in our DFT code (5 atoms): 95 s on 16 vCPUs (AMD EPYC).", "r²SCAN relaxation in our DFT code (135 atoms): 7 s on one H200.", "r²SCAN single point, with a search for lower electronic states, in our DFT code (135 atoms): 26 s on one H200.", "PBEsol single point, with a search for lower electronic states, in our DFT code (135 atoms): 17 s on one H200.", "RPBE single point, with a search for lower electronic states, in our DFT code (135 atoms): 14 s on one H200.", "r²SCAN vibrations in our DFT code, 2 runs (135 atoms): 13 to 18 s each on one H200.", "search for forms and paths on a learned potential (134 atoms): 7,242 s on 16 vCPUs (AMD EPYC).", "r²SCAN single points on proposed structures in our DFT code, 11 runs (134 atoms): 103 to 1,413 s each on 16 vCPUs (AMD EPYC, Intel Xeon).", "r²SCAN relaxation in our DFT code, 4 runs (134 atoms): 47 to 88 s each on 16 vCPUs (AMD EPYC, Intel Xeon).", "r²SCAN climbing-image elastic band in our DFT code, 3 runs (134 atoms): 645 to 1,343 s each on 16 vCPUs (AMD EPYC, Intel Xeon).", "r²SCAN relaxation in our DFT code, 10 runs (134 atoms): 8 to 12 s each on one H100.", "r²SCAN climbing-image elastic band in our DFT code, 15 runs (134 atoms): 23 to 48 s each on one H100.", "r²SCAN single point, with a search for lower electronic states, in our DFT code, 28 runs (134 atoms): 380 to 1,358 s each on 16 vCPUs (AMD EPYC, AMD EPYC 9755, AMD EPYC 9R45, Intel Xeon, Intel Xeon 6975P-C, Intel Xeon Platinum 8488C).", "PBEsol single point, with a search for lower electronic states, in our DFT code, 28 runs (134 atoms): 153 to 913 s each on 16 vCPUs (AMD EPYC, AMD EPYC 9755, AMD EPYC 9R45, Intel Xeon, Intel Xeon 6975P-C, Intel Xeon Platinum 8124M).", "RPBE single point, with a search for lower electronic states, in our DFT code, 28 runs (134 atoms): 166 to 641 s each on 16 vCPUs (AMD EPYC, AMD EPYC 9755, AMD EPYC 9R45, Intel Xeon, Intel Xeon 6975P-C, Intel Xeon Platinum 8375C, Intel Xeon Platinum 8488C).", "r²SCAN vibrations, for some of the atoms, in our DFT code, 12 runs (134 atoms): 99 to 157 s each on one H100.", "r²SCAN vibrations, for some of the atoms, in our DFT code, 28 runs (134 atoms): 2,977 to 11,875 s each on 16 vCPUs (AMD EPYC, AMD EPYC 9755, AMD EPYC 9R45, Intel Xeon, Intel Xeon 6975P-C, Intel Xeon Platinum 8259CL)."]}